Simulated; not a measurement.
{"formula": "LaPt3In2", "space_group": "Pnma", "property": "orbital make-up of the electronic states", "method": {"name": "r²SCAN, with Löwdin's projections of the states", "program": "our DFT code", "known_error": "In our tests on 61 crystals, our DFT code and VASP agreed within 0.05 eV on a centre and 1 point on a share nine times in ten, but another choice of orbitals often changes a share by 10 to 60% of itself, and typically moves a centre by 0.1 eV, or by 0.3 for an early metal's d and 0.7 for a metal's p."}, "notes": ["Our DFT code projects the states on free atoms' orbitals, made orthogonal by Löwdin's method, and our own script averages over energy, so counts and shares are approximate.", "A shell's centre is the mean energy of the middle 80% of its filled states, over all its element's atoms, and its marks are the means around their 10% and 90% points. Its count includes its share of the bonds, so a formally empty shell has one too.", "Energies are from the Fermi level, and states are counted down to −12 eV, or −17 for La 5d, In 5s and In 5p. A shell may have gaps between its marks, so its centre is a mean and needn't be a level. Weight in a distant band can pull a mark far out, and the centre too.", "Densities of states are of both spins, and are converged to about 5%, except beside narrow peaks and in dips. Those at the Fermi level are averaged over about 0.1 eV, so beside a steep edge they take in its tail.", "The rest of the states lies in shells that aren't named, such as most elements' outer s, or in no orbital, as between the atoms. Most metals' empty p shells aren't projected on, so their neighbours' counts and shares take in part of that weight.", "The d shell of La is wide enough to take in part of the neighbours' states, so its weight in the filled states and at the Fermi level can be too high.", "The f shell of La is empty in the free atom, so its count is mixed in from other states, and its weight in the filled states and at the Fermi level depends much on the projection.", "These states are calculated without spin–orbit coupling, which would split In 5p and Pt 5d."], "values": {"filled_shells": {"La 5d": {"electrons_per_atom": 2.1, "centre_eV": -3.2, "lower_mark_eV": -6.5, "upper_mark_eV": -0.6}, "La 4f": {"electrons_per_atom": 0.2, "centre_eV": -2.43, "lower_mark_eV": -4.5, "upper_mark_eV": -0.4}, "Pt 5d": {"electrons_per_atom": 9.0, "centre_eV": -3.21, "lower_mark_eV": -4.8, "upper_mark_eV": -1.7}, "In 5s": {"electrons_per_atom": 1.1, "centre_eV": -6.37, "lower_mark_eV": -8.5, "upper_mark_eV": -1.7}, "In 5p": {"electrons_per_atom": 2.0, "centre_eV": -3.66, "lower_mark_eV": -6.9, "upper_mark_eV": -0.7}}, "states_at_the_fermi_level_per_eV_per_atom": 0.34, "mean_states_per_eV_per_atom_in_ranges_from_the_fermi_level": {"−1.5 to 0 eV": 0.41, "−0.3 to 0 eV": 0.3, "0 to 0.3 eV": 0.43, "0 to 1.5 eV": 0.42}, "shares_at_the_fermi_level_percent": {"Pt 5d": 30, "In 5p": 27, "La 5d": 20, "In 5s": 7, "La 4f": 3, "the rest": 14}, "states_at_the_fermi_level_per_eV_per_atom_of_its_element": {"La 5d": 0.4, "La 4f": 0.053, "Pt 5d": 0.2, "In 5s": 0.067, "In 5p": 0.28}}, "structure": {"cell": {"a": 10.333, "b": 4.619, "c": 10.177}, "sites": [["La", "4c", 0.2305, 0.25, 0.0572], ["Pt", "4c", 0.1204, 0.25, 0.3639], ["Pt", "4c", 0.2419, 0.25, 0.7615], ["Pt", "4c", 0.4713, 0.25, 0.6011], ["In", "4c", 0.0162, 0.25, 0.6195], ["In", "4c", 0.3968, 0.25, 0.3406]], "relaxed_in": "r²SCAN", "starting_structure": "a guess, made by putting other elements into another crystal's structure, and relaxing or resizing it with learned potentials"}, "ground_state": {"method": "r²SCAN", "program": "our DFT code", "energy_above_hull_meV_per_atom": 0, "magnetic_order": "none"}, "notes_on_the_results": {"notes": ["Within 1.5 eV of the Fermi level the density of states, per eV and atom and averaged over about 0.1 eV, is highest (0.58) at the lower end of that range. Within 1.5 eV of the Fermi level it is lowest (0.30) at −0.10 eV."]}, "run_times": {"this_property": ["Our DFT code, r²SCAN single point with density of states (24 atoms, 128 k-points, 686-point k-mesh for the density of states): 4.5 min on 16 vCPUs (Intel Xeon)."]}}